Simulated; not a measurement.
{"what": "One Ar atom of 15 eV hits a monolayer of MoS₂, along the normal, as an ion from a plasma would", "aimed_at": "a point 0.1 Å from the highest Mo atom", "series": "Other records change one of the energy, the projectile, the angle, the aim and the surface.", "method": "Born–Oppenheimer dynamics on r²SCAN forces from plane-wave PAW DFT in VASP, at a cutoff of 400 eV, with the PAW files S_GW, Mo_sv_GW and Ar_GW, the Γ point, Gaussian smearing of 0.08 eV and no dipole correction. Our script moved the atoms by velocity Verlet, with a varying time step. The slab was relaxed in r²SCAN, to forces of 0.01 eV/Å, and starts at rest, with no thermal or zero-point motion. The Ar arrives as a neutral atom with 15 eV far from the surface, and stands for an ion that has been neutralised on its way in. Atoms over 7.1 Å to the side of the first contact have a weak friction, which takes up what would have spread sideways, unless the projectile has touched them or they're off their sites. Spin-polarised states are tried as atoms come loose. They're also tried every 70 steps while a bond is broken. If a trial's state is lower, and the atom or group that gains the moment is loose, that gets the difference back as motion, having been pulled back by too high a state. Otherwise the difference is lost. Whatever comes clear of the slab is taken out of the cell, and its energy is corrected for the rest of its way by calculating it and the slab apart. The run ends 60 fs after the last atom had 1 eV or was on its way out, or at a limit of time or steps. It goes on for up to 510 fs after the hardest collision while a halogen, or a projectile heavier than He, is driven in and most of the energy is potential, since it may then rebound. If a bond has changed, or the slab has gained or lost an atom, it's then relaxed with its back held, which is a sudden quench.", "surface": "The sheet has the bulk crystal's lattice, and hangs free. For this impact it was repeated sideways, to 2.25 times the area. The cell is Mo₃₆S₇₂, over 314 Å², and 3.1 Å thick.", "known_errors": "This is one trajectory, and no yield or mean. The first collision changes smoothly with the aim and the energy, but what leaves and what damage stays can change wholly with a shift of a few tenths of an Å, as a real surface's vibrations would bring. The surface is undamaged, where one under a plasma is soon disordered. The electrons stay in their ground state, so an ion's neutralisation energy and any heating of the electrons are left out. Along the part of its path that lies no more than 1 Å outside the slab, Lindhard and Scharff's formula puts the projectile's loss to them at 0.1 eV (under 1% of its energy), which is only a rough guide for so slow an atom. The usual cells' sizes and frictions were tested with the learned potential NEP89 and a ZBL repulsion, on 780 impacts of Ar at 25 to 75 eV on 13 surfaces, against cells of about 800 to 1,500 atoms, which for the amorphous ones were wider but no deeper. The projectile's fate was the same in 97%, and the energy that it kept differed by a mean 0.4% of the impact's. Where either cell lost an atom off its top, both lost as many in about 70%. The counts of broken bonds differed by 28% of their mean. The sheet has no substrate, which would stiffen it, and could catch or send back what passes through. This sort of impact hasn't been checked against measurements.", "depths": "Depths count down from the host's top, which is the highest atom of its own elements in the slab at rest, outside any loose molecule, and are negative above that. Bonds are judged by distance.", "first_atoms_near_the_line_of_flight_in_r²SCAN": [{"atom": "S", "depth_Å": 0.0, "off_the_line_by_Å": 1.77, "bonded_to": "3 Mo", "its_shortest_bond_Å": 2.4, "Bader_charge_e": -0.65}, {"atom": "S", "depth_Å": 0.0, "off_the_line_by_Å": 1.8, "bonded_to": "3 Mo", "its_shortest_bond_Å": 2.4, "Bader_charge_e": -0.65}, {"atom": "S", "depth_Å": 0.0, "off_the_line_by_Å": 1.93, "bonded_to": "3 Mo", "its_shortest_bond_Å": 2.4, "Bader_charge_e": -0.65}, {"atom": "Mo", "depth_Å": 1.56, "off_the_line_by_Å": 0.1, "bonded_to": "6 S", "its_shortest_bond_Å": 2.4, "Bader_charge_e": 1.29}], "outcome_in_r²SCAN": "The Ar is reflected, and keeps 4.10 eV (27.3% of its energy). Nothing else leaves within 394 fs. No bond is left broken or new.", "the_trajectory_in_r²SCAN": {"fs": 394, "steps": 114, "the_projectile's_greatest_depth_Å": -0.64, "its_closest_approaches_Å": {"Mo": 2.28, "S": 2.16}, "what_came_clear": [{"what": "Ar", "through": "the top", "clear_after_fs": 130, "kinetic_energy_far_away_eV": 4.1, "degrees_from_the_normal": 1, "turned_by_degrees": 179, "cost_of_the_rest_of_its_way_when_taken_out_eV": 0.02}], "greatest_kinetic_energy_of_one_of_the_slab's_atoms_eV": {"S": {"in_the_trajectory": 1.98, "from_a_head-on_collision_of_two_free_atoms": 14.82}, "Mo": {"in_the_trajectory": 2.18, "from_a_head-on_collision_of_two_free_atoms": 12.45}}, "where_the_energy_is_at_the_end_eV": {"the_motion_of_all_that_left": 4.1, "the_motion_of_all_that_stayed": 3.52, "potential_energy": 6.15, "taken_up_by_friction": 1.3, "lost_by_the_total's_error": -0.06}, "some_steps": {"columns": ["fs", "the projectile's depth, Å", "its kinetic energy, eV", "its nearest atom, Å", "the slab's kinetic energy, eV", "the potential energy, eV"], "rows": [[1.3, -3.29, 15.02, "S 3.73", 0.0, -0.02], [8.9, -2.64, 14.86, "S 3.18", 0.0, 0.14], [16.7, -1.99, 13.73, "S 2.67", 0.02, 1.26], [25.1, -1.35, 9.4, "S 2.28", 0.32, 5.31], [31.5, -0.98, 4.66, "S 2.16", 1.37, 9.02], [43.4, -0.66, 0.19, "Mo 2.28", 3.88, 10.95], [75.4, -1.2, 2.08, "S 2.82", 3.35, 9.59], [93.7, -1.86, 3.37, "S 2.95", 2.99, 8.66], [109.1, -2.52, 4.0, "S 3.31", 6.18, 4.82], [123.8, -3.17, 4.11, "S 3.93", 7.19, 3.64], [166.7, null, null, null, 5.04, 5.86], [377.2, null, null, null, 4.0, 5.74]]}}, "the_hardest_collision": {"about": "The step with the greatest force on the projectile, before anything had left. Its potential energy counts from the slab at rest and the projectile far away, and is a single point in each method on r²SCAN's structures.", "fs": 31.5, "depth_Å": -0.98, "nearest_atom": "S", "distance_Å": 2.16, "r²SCAN_force_eV_per_Å": 14.5, "the_projectile's_kinetic_energy_eV": 4.66, "potential_energy_eV": {"r²SCAN": 9.02, "r²SCAN+rVV10": 8.84, "PBEsol": 8.1, "RPBE": 9.36}, "the_methods'_spread": "1.26 eV, which is 8% of the impact's energy"}, "starting_structure": {"about": "36 atoms at and beneath the first contact, relaxed in r²SCAN. All places are in Cartesian Å, with x and y from the aim, and z from the host's top. The line of flight crosses x = y = 0 at z = -1.56.", "cell": [[-19.039, 0.0, 0.0], [-9.52, -16.488, 0.0], [0.0, 0.0, 17.1]], "r²SCAN_gap_on_these_k-points_eV": 1.78, "atoms": ["S 1.49 -0.95 0.00", "S -0.09 1.80 0.00", "S -1.68 -0.95 0.00", "S 3.08 1.80 0.00", "S -0.09 -3.70 0.00", "S -3.27 1.80 0.00", "S 4.67 -0.95 0.00", "S 1.49 4.55 0.00", "S 3.08 -3.70 0.00", "S -1.68 4.55 0.00", "S -3.27 -3.70 0.00", "S -4.85 -0.95 0.00", "Mo -0.09 -0.03 -1.56", "Mo 3.08 -0.03 -1.56", "Mo 1.49 2.71 -1.56", "Mo 1.49 -2.78 -1.56", "Mo -1.68 2.71 -1.56", "Mo -1.68 -2.78 -1.56", "Mo -3.27 -0.03 -1.56", "Mo 4.67 2.71 -1.56", "Mo 4.67 -2.78 -1.56", "Mo -0.09 5.46 -1.56", "Mo -0.09 -5.53 -1.56", "Mo -4.85 2.71 -1.56", "S 1.49 -0.95 -3.11", "S -0.09 1.80 -3.11", "S -1.68 -0.95 -3.11", "S 3.08 1.80 -3.11", "S -0.09 -3.70 -3.11", "S -3.27 1.80 -3.11", "S 4.67 -0.95 -3.11", "S 1.49 4.55 -3.11", "S 3.08 -3.70 -3.11", "S -1.68 4.55 -3.11", "S -3.27 -3.70 -3.11", "S -4.85 -0.95 -3.11"]}, "run_times": ["r²SCAN relaxation in VASP (108 atoms): 1,553 s on 32 vCPUs (AMD EPYC).", "single points of a free atom or molecule in VASP, in several spin states (r²SCAN) (1 atoms): 32 s on 16 vCPUs (AMD EPYC).", "a leg of a r²SCAN trajectory in VASP, 2 runs (109 atoms): 5,694 to 7,310 s each on 32 vCPUs (AMD EPYC).", "single points in VASP (r²SCAN, r²SCAN+rVV10, PBEsol, RPBE), 2 runs (108 to 109 atoms): 693 to 1,070 s each on 32 vCPUs (Intel Xeon).", "single points of a free atom or molecule in VASP, in several spin states (r²SCAN, r²SCAN+rVV10, PBEsol, RPBE) (1 atoms): 54 s on 16 vCPUs (AMD EPYC).", "r²SCAN single point in VASP, with Bader's charges by critic2 (108 atoms): 309 s on 32 vCPUs (AMD EPYC)."]}